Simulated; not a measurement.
{"formula": "Ni3Sb2", "space_group": "Ibam", "property": "plasma frequency and Fermi velocity", "method": {"name": "r²SCAN", "program": "The DFT code and BoltzTraP2 26.3.1", "known_error": "In our tests on 28 metals, its plasma frequencies missed the measured ones by 13% in the median and were mostly too high, most of all in the magnets Fe and FeSn, at 1.7 and 2.6 times the measured."}, "notes": ["BoltzTraP2 interpolated the bands from 210 irreducible k-points. The sums over the Fermi surface are at 300 K, without spin–orbit coupling. The plasma frequency is Drude's, unscreened. All electrons are taken to have one mean free path λ, which isn't calculated. Correlations that make electrons heavier are left out."], "structure": {"cell": {"a": 6.136, "b": 10.391, "c": 4.934}, "sites": [["Ni", "4a", 0, 0, 0.25], ["Ni", "8j", 0.1426, 0.4026, 0], ["Sb", "8j", 0.2442, 0.1521, 0]], "relaxed_in": "r²SCAN", "starting_structure": "a guess, made by putting other elements into another crystal's structure, and relaxing or resizing it with learned potentials"}, "values": {"plasma_frequency_eV": 3.81, "rms_fermi_velocity_1e5_m_per_s": 4.57, "resistivity_times_mean_free_path_1e-16_ohm_m2": 17.1, "lowest_plasma_frequency_eV": 3.55, "highest_plasma_frequency_eV": 4.12, "resistivity_times_mean_free_path_along_best_axis_1e-16_ohm_m2": 15.4, "resistivity_times_mean_free_path_along_worst_axis_1e-16_ohm_m2": 18.8}, "ground_state": {"method": "r²SCAN", "program": "dft", "energy_above_hull_meV_per_atom": 84, "magnetic_order": "none"}, "notes_on_the_results": {"notes": ["The plasma frequency is 4.12 eV along b, 3.73 along c and 3.55 along a, with a root mean square of 3.81. On their own k-mesh, these sums have 0.42 states per eV and atom at the Fermi level.", "The resistivity times λ is 15.4 × 10⁻¹⁶ Ω m² along b, 17.4 along c and 18.8 along a, with a harmonic mean of 17.1."]}, "run_times": {"this_property": ["r²SCAN single point with band energies, 3 runs (10 atoms, 300 k-points): from 15 s (bands at 102 k-points) to 20 s (bands at 320 k-points) on 16 vCPUs (Intel Xeon), summing to 53 s.", "BoltzTraP2, band interpolation and Boltzmann transport, 2 runs (10 atoms, 7 bands): 6 s (210 irreducible k-points) and 7 s (102 irreducible k-points) on 4 vCPUs (Intel Xeon).", "Together these used 15 vCPU-minutes."]}}